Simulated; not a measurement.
{"material": "amorphous Si₅₃Mg₃₃Al₁₄ oxide", "family": "silicate, aluminate and oxynitride glasses", "design": {"Al": 14, "Mg": 33, "Sr": 0, "La": 0, "Y": 0, "Sc": 0, "Ta": 0, "Ti": 0, "nitrogen": 0}, "nominal_atomic_percent": {"Si": 20.39, "Mg": 12.69, "Al": 5.38, "O": 61.54}, "method": "One small cell of this glass, which a learned potential quenched from the melt. r²SCAN in the DFT code relaxed the atoms without spin, in a cell whose volume the potential had set, and HSE06 was run on the result. A gap lies between a cell's highest filled and lowest empty levels at Γ, so tail and defect states count. The formation energy is from the elements' crystals and O₂ and N₂ molecules, with no correction. The quench is many orders of magnitude faster than any real melt's, and the glass has no hydrogen or pores, so a deposited film may be denser or lighter. This composition may crystallise or unmix when it is really melted.", "check_against_measurements": "None of these values has been checked against measurements.", "atoms_in_the_cell": {"Al": 4, "Mg": 10, "O": 48, "Si": 16}, "shows_crystalline_order": false, "formation_energy_ev_per_atom": -2.929, "r2scan_gap_ev": 3.812, "hse06_gap_ev": 4.891, "relaxation": {"converged": true, "steps": 6, "energy_change_ev": -0.067, "largest_force_left_ev_per_angstrom": 0.021}, "structure_from_the_learned_potential": {"cubic_cell_side_angstrom": 10.097, "positions_angstrom": {"Al": [[1.116, 5.681, 9.487], [9.699, 8.392, 8.612], [7.229, 2.163, 1.457], [4.703, 9.003, 1.27]], "Mg": [[9.756, 1.457, 2.619], [6.037, 4.694, 2.398], [4.689, 4.713, 9.451], [2.261, 2.772, 8.303], [3.421, 5.187, 4.884], [7.781, 8.638, 6.594], [2.042, 2.067, 5.072], [6.271, 7.154, 4.658], [2.315, 1.755, 1.533], [1.731, 9.01, 0.178]], "O": [[8.115, 4.702, 7.66], [5.679, 2.751, 2.462], [9.646, 5.347, 2.488], [6.283, 1.756, 0.056], [2.061, 5.29, 3.603], [1.813, 5.481, 1.17], [2.622, 1.396, 6.874], [0.695, 0.808, 4.284], [1.227, 4.622, 8.038], [4.011, 0.534, 0.784], [0.363, 8.251, 4.23], [2.576, 9.429, 8.611], [0.204, 5.94, 5.833], [7.681, 0.905, 2.826], [6.531, 5.123, 4.294], [1.179, 9.941, 2.017], [9.868, 3.396, 6.176], [4.777, 0.724, 8.275], [7.715, 6.517, 0.994], [0.732, 7.41, 9.459], [3.231, 1.93, 3.375], [3.107, 5.919, 9.374], [3.922, 2.882, 9.508], [7.002, 6.911, 6.478], [2.795, 9.117, 4.026], [4.6, 5.459, 1.332], [5.812, 8.282, 0.154], [7.611, 3.984, 1.46], [7.2, 9.0, 4.774], [6.246, 6.018, 8.962], [7.988, 7.969, 8.777], [5.63, 4.737, 6.816], [0.965, 3.1, 2.366], [9.651, 4.97, 9.996], [4.33, 7.014, 4.856], [2.241, 3.957, 5.852], [5.575, 0.968, 4.388], [8.908, 1.745, 0.814], [2.122, 7.566, 6.066], [9.862, 9.977, 9.27], [8.87, 2.149, 8.232], [3.266, 7.877, 1.21], [5.684, 9.082, 2.707], [4.081, 9.26, 6.35], [7.305, 2.947, 5.969], [9.732, 8.328, 6.806], [1.16, 2.008, 9.74], [4.782, 3.38, 4.836]], "Si": [[3.428, 0.116, 7.534], [4.777, 2.164, 3.673], [0.878, 4.581, 6.445], [6.612, 10.029, 3.652], [9.722, 1.485, 9.521], [4.779, 1.475, 9.713], [6.831, 5.673, 7.457], [1.08, 4.721, 2.512], [3.388, 8.257, 5.293], [0.551, 7.524, 5.693], [1.259, 9.526, 3.624], [6.176, 4.006, 5.429], [8.703, 5.171, 1.155], [6.962, 7.283, 9.846], [3.273, 6.274, 0.869], [8.519, 3.227, 7.068]]}}, "structure_relaxed_by_dft": {"cubic_cell_side_angstrom": 10.097, "positions_angstrom": {"Al": [[1.107, 5.681, 9.47], [9.712, 8.401, 8.611], [7.24, 2.165, 1.457], [4.708, 8.992, 1.266]], "Mg": [[9.758, 1.463, 2.645], [6.033, 4.684, 2.393], [4.677, 4.706, 9.44], [2.26, 2.74, 8.307], [3.396, 5.195, 4.858], [7.753, 8.645, 6.625], [2.066, 2.037, 5.075], [6.268, 7.165, 4.662], [2.305, 1.754, 1.536], [1.765, 8.979, 0.179]], "O": [[8.099, 4.709, 7.638], [5.687, 2.743, 2.476], [9.652, 5.344, 2.47], [6.297, 1.757, 0.057], [2.056, 5.349, 3.574], [1.814, 5.445, 1.128], [2.663, 1.389, 6.87], [0.698, 0.81, 4.28], [1.242, 4.604, 8.035], [4.023, 0.524, 0.779], [0.362, 8.256, 4.236], [2.554, 9.457, 8.61], [0.204, 5.949, 5.862], [7.68, 0.912, 2.844], [6.511, 5.13, 4.299], [1.198, 9.928, 2.016], [9.863, 3.4, 6.183], [4.799, 0.7, 8.285], [7.712, 6.532, 1.001], [0.735, 7.414, 9.456], [3.233, 1.936, 3.368], [3.134, 5.94, 9.357], [3.932, 2.869, 9.506], [6.981, 6.914, 6.484], [2.789, 9.136, 4.069], [4.599, 5.443, 1.323], [5.809, 8.28, 0.132], [7.606, 4.002, 1.444], [7.196, 9.004, 4.784], [6.26, 6.007, 8.972], [7.99, 7.965, 8.766], [5.622, 4.741, 6.826], [0.972, 3.104, 2.375], [9.627, 4.996, 9.97], [4.324, 7.014, 4.852], [2.22, 3.958, 5.817], [5.555, 0.942, 4.386], [8.919, 1.764, 0.829], [2.114, 7.572, 6.081], [9.827, 9.99, 9.262], [8.859, 2.165, 8.238], [3.277, 7.855, 1.22], [5.713, 9.061, 2.697], [4.093, 9.236, 6.368], [7.302, 2.95, 5.962], [9.716, 8.34, 6.801], [1.15, 2.011, 9.741], [4.775, 3.373, 4.845]], "Si": [[3.444, 0.106, 7.546], [4.775, 2.157, 3.677], [0.876, 4.579, 6.447], [6.614, 10.026, 3.653], [9.716, 1.491, 9.535], [4.799, 1.465, 9.712], [6.82, 5.683, 7.466], [1.084, 4.727, 2.503], [3.383, 8.251, 5.312], [0.546, 7.537, 5.698], [1.262, 9.53, 3.624], [6.161, 4.009, 5.437], [8.706, 5.182, 1.142], [6.97, 7.291, 9.848], [3.278, 6.259, 0.857], [8.516, 3.234, 7.071]]}}, "run_times": ["a learned potential's quench at 7 K/ps in LAMMPS, 4 melts to a run, 4 runs (398 to 403 atoms): 2,911 to 3,661 s each on 4 vCPUs (Intel Xeon).", "a learned potential's quench of 6 small cells in LAMMPS (78 atoms): 218 s on 4 vCPUs (AMD EPYC).", "r²SCAN relaxation, 6 runs (78 atoms): 12 to 69 s each on 16 vCPUs (AMD EPYC, Intel Xeon).", "r²SCAN single point, 6 runs (78 atoms): 5 to 8 s each on 16 vCPUs (AMD EPYC).", "HSE06 single point, 6 runs (78 atoms): 12 to 34 s each on 16 vCPUs (AMD EPYC, Intel Xeon)."]}